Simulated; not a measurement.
{"material": "Pm-3m TaIr₃(111) on Pbcm PbO(100)", "family": "metals on semiconductors and insulators", "design": {"substrate": "PbO", "film": "TaIr3", "fit": 1}, "method": "One abrupt interface between two stoichiometric slabs in vacuum, at 0 K, with the film strained to the substrate. Indices are on the axes of each space group's standard setting. Each crystal was relaxed beforehand in r²SCAN+rVV10 in VASP. The learned potential PET-MAD ranked its faces and endings, and with D3 chose the arrangement, and but for magnetic metals and some other magnets set the film's thinning and inner displacements and each slab's far face, which DFT holds as they are. r²SCAN+rVV10 in our DFT code (PAW, 480 eV, dipole correction) relaxed up to 6 Å on each side of the interface, and the same atoms of each slab alone, for up to three pairs of endings. The values are those of the pair with the highest work of separation less the cost of its two cuts, which is the potential's less what the bare slabs gain in DFT. Band edges are those of the unstrained bulk crystals in HSE06, plus any spin–orbit shift from r²SCAN in VASP, lined up by the atoms' potentials in each slab's middle, and followed to the interface along any field there.", "check_against_measurements": {"summary": "The barriers were compared with published measurements on 249 pairs, whatever face was measured and with a pair's two barriers related by its measured gap, and were 0.45 eV off for electrons and 0.53 for holes (root mean square), with the largest misses on wide gaps. Their differences between two substrates under one metal beat predicting none, though for electrons only narrowly without the gaps of over 5 eV, but those between two metals on one substrate didn't: they were 0.44 eV off against 0.38, though 70% of those measured at 0.2 eV or more had the right sign. The works were compared with those of 62 pairs, mostly from liquid drops on ceramics or glass and then raised by 28% (the median by which the solid metals' calculated surface energies exceed their liquids' measured surface tensions), and were 0.76 J/m² too high on average, most of all on nitrides, SiC and diamond, and their differences were worse than predicting none (1.04 against 0.54 J/m²). The dipole is unchecked. Where two metals' barriers were calculated to differ by 0.65 eV or more, the measured difference was typically a third of that, so a ranking of metals is the calculation's, and may not hold in real contacts. The 25 electron barriers that were calculated at 0.6 eV or less, with 1.5 eV or more for holes, were 0.5 eV too low on average. About a fifth of the library was added after this comparison: most of its magnets, ordered alloys and semimetals, every crystal of over 24 atoms, and those with Pr, Nd or a noble gas. Eleven electron barriers with those metals, seven of them Cr's, were then 0.77 eV off, or 0.43 without Cr on BN, which was 2.2 eV too low. Three more were stopped unfinished.", "properties": {"electron barrier": {"bar": "missed, with an error in a change of substrate of 0.63 eV, against a bar of 0.40 and 1.31 for predicting no change", "least_change_taken_as_resolved": "0.65 eV"}, "hole barrier": {"bar": "missed, with an error in a change of substrate of 0.80 eV, against a bar of 0.40 and 1.71 for predicting no change", "least_change_taken_as_resolved": "0.8 eV"}}, "failed": {"a barrier's change between two metals on one substrate": "an error of 0.44 eV, against a bar of 0.40 and 0.38 for predicting no change", "work of separation": "an error in a change of 1.04 J/m², against a bar of 0.45 and 0.54 for predicting no change"}}, "known_limit": "Against measurements of liquid metals on crystals with a gap, this method's works of separation did worse than predicting no change. They are those of ideal, clean faces, and can be many times the measured ones, above all on diamond, SiC and nitrides.", "warnings": ["Nothing tests how far the two crystals would react in time, or whether this interface could be grown. Other faces, endings or oxygen contents can give very different values."], "caution": "Some of these results are doubtful; see the notes after them.", "substrate": {"formula": "PbO", "space_group": "Pbcm", "lattice_lengths_A": [5.915, 5.502, 4.724], "face": "(100)", "cells_in_the_ending": 1, "outer_planes_before_relaxing": "Pb₂, O₂ at 0.6 Å, O₂ at 2.2 Å, Pb₂ at 2.7 Å", "on_the_relaxed_bare_face": "each element's outermost atom lies at a depth of 0.0 Å for Pb and 0.6 Å for O", "hse06_gap_eV": 2.9, "r2scan_rvv10_gap_without_spin_orbit_coupling_eV": 2.45, "spin_orbit_coupling_included": true, "bare_ionisation_energy_eV": 5.45, "bare_electron_affinity_eV": 2.55}, "film": {"formula": "TaIr3", "space_group": "Pm-3m", "lattice_lengths_A": [3.886, 3.886, 3.886], "face": "(111)", "cells_in_the_ending": 1, "outer_planes_before_relaxing": "TaIr₃, TaIr₃ at 2.2 Å", "on_the_relaxed_bare_face": "each element's outermost atom lies at a depth of 0.0 Å for Ir and 0.0 Å for Ta", "note": "The lattice lengths are the unstrained crystal's, and the bare levels the strained film's.", "bare_work_function_eV": 5.44}, "fit": "2 cells of TaIr₃(111) on 2 of PbO(100), with [10-1] along [010], in 52.0 Å² and 112 atoms; the film is strained by +0.1% and −0.7% in the plane and +0.3% along its normal", "values": {"electron_barrier_eV": 0.48, "hole_barrier_eV": 2.42, "work_of_separation_J_per_m2": 1.26, "shortest_distance_across_A": 1.89, "interface_dipole_eV": 2.42}, "standard_errors": {}, "definitions": {"electron_barrier_eV": "The substrate's conduction edge less the Fermi level.", "hole_barrier_eV": "The Fermi level less the substrate's valence edge.", "work_of_separation_J_per_m2": "The energy to part the interface into two relaxed slabs, with the film still strained.", "shortest_distance_across_A": "The shortest distance between an atom of the substrate and one of the film.", "interface_dipole_eV": "How far joining raises the film's levels against the substrate's, from where a common vacuum level puts them."}, "search": ["the learned potential PET-MAD, with D3's dispersion, relaxed 32 placings, and has a work of separation of 1.41 J/m² for this one", "PbO ends, before relaxing and in one cell of its face, in Pb₂, O₂ at 0.6 Å, O₂ at 2.2 Å, Pb₂ at 2.7 Å", "TaIr₃ ends, before relaxing and in one cell of its face, in TaIr₃, TaIr₃ at 2.2 Å"], "other_endings": [], "bonding": "shortest distance across 1.89 Å (Ta–O, the film's atom first); contacts within 1.17 times their covalent radii and 0.7 Å of both atoms' shortest: Ta–O 1.9 per nm² at 1.89 Å, Ir–Pb 5.8 per nm² at 2.80–2.83 Å, Ta–Pb 1.9 per nm² at 2.95 Å", "structure": {"cell_A": [[0.0, 5.502, 0.0], [-9.448, 0.0, 0.0], [0.0, 0.0, 48.0]], "symbols": "Pb Pb O O O O Pb Pb Pb Pb O O O O Pb Pb Pb Pb O O O O Pb Pb Pb Pb O O O O Pb Pb Pb Pb O O O O Pb Pb Pb Pb O O O O Pb Pb Pb Pb O O O O Pb Pb Pb Pb O O O O Pb Pb Ta Ir Ir Ir Ta Ir Ir Ir Ta Ir Ir Ir Ta Ir Ir Ir Ta Ir Ir Ir Ta Ir Ir Ir Ta Ir Ir Ir Ta Ir Ir Ir Ta Ir Ir Ir Ta Ir Ir Ir Ta Ir Ir Ir Ta Ir Ir Ir", "substrate_atoms": 64, "positions_from_the_learned_potential_A": [[-1.17, 2.79, 6.78], [-3.53, 5.42, 6.78], [-1.17, 4.98, 7.34], [-3.53, 3.23, 7.34], [-3.53, 0.49, 8.93], [-1.17, 2.22, 8.93], [-3.53, 2.67, 9.5], [-1.17, 0.04, 9.5], [-1.18, 2.81, 12.71], [-3.54, 5.44, 12.71], [-1.18, 5.0, 13.28], [-3.54, 3.25, 13.28], [-3.54, 0.5, 14.87], [-1.18, 2.25, 14.87], [-3.54, 2.69, 15.44], [-1.18, 0.06, 15.44], [-1.18, 2.81, 18.62], [-3.54, 5.44, 18.62], [-1.18, 5.0, 19.19], [-3.54, 3.25, 19.19], [-3.54, 0.5, 20.78], [-1.18, 2.25, 20.78], [-3.54, 2.69, 21.35], [-1.18, 0.06, 21.35], [-1.2, 2.53, 24.62], [-3.65, 5.19, 24.52], [-0.94, 4.74, 25.21], [-3.49, 3.06, 25.14], [-3.52, 0.32, 26.65], [-1.08, 1.99, 26.76], [-3.59, 2.49, 27.32], [-1.35, 5.34, 27.41], [-5.89, 2.79, 6.78], [-8.25, 5.42, 6.78], [-5.89, 4.98, 7.34], [-8.25, 3.23, 7.34], [-8.26, 0.49, 8.93], [-5.89, 2.22, 8.93], [-8.25, 2.67, 9.5], [-5.89, 0.04, 9.5], [-5.9, 2.81, 12.71], [-8.27, 5.44, 12.71], [-5.9, 5.0, 13.28], [-8.27, 3.25, 13.28], [-8.27, 0.5, 14.87], [-5.9, 2.25, 14.87], [-8.27, 2.69, 15.44], [-5.9, 0.06, 15.44], [-5.9, 2.81, 18.62], [-8.27, 5.44, 18.62], [-5.9, 5.0, 19.19], [-8.27, 3.25, 19.19], [-8.27, 0.5, 20.78], [-5.9, 2.25, 20.78], [-8.27, 2.69, 21.35], [-5.9, 0.06, 21.35], [-5.92, 2.49, 24.59], [-8.28, 5.02, 24.33], [-5.94, 4.73, 25.13], [-8.2, 2.92, 25.04], [-8.23, 0.42, 27.88], [-5.9, 1.97, 26.75], [-8.31, 2.72, 27.38], [-5.73, 5.33, 27.42], [-6.65, 3.18, 41.19], [-4.3, 4.57, 41.22], [-6.64, 0.43, 41.22], [-4.3, 1.78, 41.22], [-5.08, 0.43, 39.09], [-7.44, 4.55, 39.02], [-5.08, 3.18, 39.02], [-7.44, 1.8, 39.02], [-3.5, 3.18, 36.77], [-5.86, 1.81, 36.77], [-3.5, 0.43, 36.77], [-5.86, 4.56, 36.77], [-6.66, 3.18, 34.55], [-4.28, 4.55, 34.54], [-6.65, 0.43, 34.53], [-4.28, 1.8, 34.53], [-5.08, 0.44, 32.22], [-7.42, 4.56, 32.28], [-5.07, 3.2, 32.3], [-7.43, 1.8, 32.29], [-8.22, 0.4, 29.78], [-5.83, 1.79, 30.1], [-3.5, 0.45, 30.1], [-5.83, 4.53, 30.05], [-1.93, 0.42, 41.19], [-9.03, 1.82, 41.22], [-1.91, 3.18, 41.22], [-9.02, 4.53, 41.22], [-0.36, 3.18, 39.09], [-2.72, 1.8, 39.02], [-0.35, 0.43, 39.02], [-2.71, 4.55, 39.02], [-8.22, 0.43, 36.77], [-1.14, 4.56, 36.77], [-8.22, 3.18, 36.77], [-1.14, 1.8, 36.77], [-1.91, 0.43, 34.57], [-9.01, 1.8, 34.53], [-1.92, 3.18, 34.54], [-9.01, 4.56, 34.52], [-0.34, 3.19, 32.23], [-2.71, 1.8, 32.32], [-0.34, 0.42, 32.29], [-2.7, 4.56, 32.31], [-3.48, 3.17, 30.17], [-1.15, 4.55, 30.06], [-8.22, 3.16, 30.08], [-1.13, 1.82, 30.1]], "relaxed_positions_A": [[-1.17, 2.79, 6.78], [-3.53, 5.42, 6.78], [-1.17, 4.98, 7.34], [-3.53, 3.23, 7.34], [-3.53, 0.49, 8.93], [-1.17, 2.22, 8.93], [-3.53, 2.67, 9.5], [-1.17, 0.04, 9.5], [-1.18, 2.81, 12.71], [-3.54, 5.44, 12.71], [-1.18, 5.0, 13.28], [-3.54, 3.25, 13.28], [-3.54, 0.5, 14.87], [-1.18, 2.25, 14.87], [-3.54, 2.69, 15.44], [-1.18, 0.06, 15.44], [-1.18, 2.81, 18.62], [-3.54, 5.44, 18.62], [-1.18, 5.0, 19.19], [-3.54, 3.25, 19.19], [-3.54, 0.5, 20.78], [-1.18, 2.25, 20.78], [-3.54, 2.69, 21.35], [-1.18, 0.06, 21.35], [-1.18, 2.53, 24.61], [-3.65, 5.18, 24.49], [-0.92, 4.71, 25.25], [-3.47, 3.05, 25.1], [-3.5, 0.34, 26.61], [-1.03, 1.97, 26.73], [-3.61, 2.49, 27.28], [-1.37, 5.35, 27.41], [-5.89, 2.79, 6.78], [-8.25, 5.42, 6.78], [-5.89, 4.98, 7.34], [-8.25, 3.23, 7.34], [-8.26, 0.49, 8.93], [-5.89, 2.22, 8.93], [-8.25, 2.67, 9.5], [-5.89, 0.04, 9.5], [-5.9, 2.81, 12.71], [-8.27, 5.44, 12.71], [-5.9, 5.0, 13.28], [-8.27, 3.25, 13.28], [-8.27, 0.5, 14.87], [-5.9, 2.25, 14.87], [-8.27, 2.69, 15.44], [-5.9, 0.06, 15.44], [-5.9, 2.81, 18.62], [-8.27, 5.44, 18.62], [-5.9, 5.0, 19.19], [-8.27, 3.25, 19.19], [-8.27, 0.5, 20.78], [-5.9, 2.25, 20.78], [-8.27, 2.69, 21.35], [-5.9, 0.06, 21.35], [-5.91, 2.48, 24.55], [-8.26, 5.05, 24.38], [-5.89, 4.7, 25.02], [-8.17, 2.93, 24.97], [-8.21, 0.43, 27.92], [-5.88, 1.94, 26.71], [-8.31, 2.72, 27.38], [-5.73, 5.3, 27.41], [-6.66, 3.18, 41.21], [-4.31, 4.57, 41.25], [-6.64, 0.43, 41.25], [-4.31, 1.78, 41.25], [-5.09, 0.43, 39.12], [-7.44, 4.56, 39.05], [-5.08, 3.18, 39.05], [-7.44, 1.8, 39.05], [-3.51, 3.18, 36.8], [-5.87, 1.81, 36.8], [-3.51, 0.43, 36.8], [-5.87, 4.56, 36.8], [-6.66, 3.18, 34.56], [-4.29, 4.56, 34.55], [-6.65, 0.43, 34.55], [-4.29, 1.81, 34.55], [-5.07, 0.44, 32.26], [-7.44, 4.58, 32.3], [-5.06, 3.19, 32.31], [-7.44, 1.8, 32.31], [-8.23, 0.42, 29.81], [-5.84, 1.78, 30.14], [-3.52, 0.45, 30.12], [-5.84, 4.55, 30.12], [-1.93, 0.43, 41.21], [-9.03, 1.82, 41.25], [-1.92, 3.18, 41.25], [-9.03, 4.53, 41.25], [-0.36, 3.18, 39.12], [-2.72, 1.8, 39.05], [-0.36, 0.43, 39.05], [-2.72, 4.56, 39.05], [-8.23, 0.43, 36.8], [-1.14, 4.56, 36.8], [-8.23, 3.18, 36.8], [-1.14, 1.81, 36.8], [-1.92, 0.43, 34.58], [-9.01, 1.8, 34.56], [-1.93, 3.18, 34.56], [-9.01, 4.56, 34.56], [-0.34, 3.19, 32.27], [-2.71, 1.81, 32.31], [-0.33, 0.43, 32.32], [-2.71, 4.56, 32.32], [-3.49, 3.17, 30.14], [-1.14, 4.54, 30.12], [-8.24, 3.17, 30.14], [-1.13, 1.84, 30.14]], "largest_force_eV_per_A": 0.057}, "notes_on_the_results": {"warnings": ["The joined cell has rearranged, moving an atom of O in PbO by 1.2 Å, and another search could end elsewhere."]}, "run_times": ["structure search with the learned potential PET-MAD and D3 (112 atoms): 229 s on 16 vCPUs (AMD EPYC).", "r²SCAN+rVV10 potentials and edges of a bulk crystal in our DFT code (8 atoms): 3 s on 16 vCPUs (AMD EPYC).", "HSE06 band edges of a bulk crystal in our DFT code (8 atoms): 5 s on 16 vCPUs (AMD EPYC).", "r²SCAN+rVV10 relaxation of a slab in our DFT code, 3 runs (48 to 112 atoms): 80 to 546 s each on 16 vCPUs (Intel Xeon).", "r²SCAN+rVV10 single point of a slab in our DFT code, 3 runs (48 to 112 atoms): 123 to 243 s each on 16 vCPUs (Intel Xeon)."]}